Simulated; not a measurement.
{"property": "nucleation of a metal on a surface: a small cluster, flat against heaped", "metal": "Ti", "atoms": 5, "substrate": "bare TiN(100)", "series": ["Ti clusters on bare TiN(100), by the number of atoms", "Clusters of 5 atoms on bare TiN(100), by the metal", "Clusters of 5 Ti atoms, by the substrate"], "slab": "The slab was cut from the bulk crystal, with 4 atomic layers. The lowest 2 are held at the bulk's places. Its cell has 104 atoms. ", "method": "Plane-wave PAW DFT, with a dipole correction, a 3×3 k-mesh and 0.15 eV of Gaussian smearing, from which the energies are extrapolated to none. r²SCAN+rVV10 (cutoff 510 eV) chose the structures. RPBE (510 eV) and PBEsol (510 eV) relaxed those again wherever they give a value, with no wider search. All are on r²SCAN+rVV10's lattice. In the DFT code each final energy had a search for lower electronic states with collinear spins, which doesn't try every magnetic order. There is no spin–orbit, zero-point or thermal term, and no vibrations were calculated. The free atom is in each method's lowest state, which needn't be the real atom's.", "search": "The learned potentials PET-MAD-S v1.6.0 and PET-OMat-S v1.0.0 (with D3) and a third one relaxed 470 random, grown and altered starts, and any that split or came within 4.3 Å of its periodic image was dropped. r²SCAN+rVV10 at 450 eV on a 2×2 k-mesh shifted off Γ began to relax 18 of their low structures, and went on with 4, of which 3 had the full settings. A potential also chose some of the relaxations' steps, but every structure here ends on DFT's own forces (at most 0.06 eV/Å, or 0.08 in the other relaxed methods).", "definitions": "A cluster is heaped if an atom sits on top of others, or stands over 1.2 Å above one and clearly further from the slab, so an upright one counts. Any other is called flat, and can be tilted, puckered or even three-dimensional. Either may be a saddle. One under which a bond of the slab has parted counts apart, as reacted. Reactions, alloying and defects weren't searched for. But for their difference, the energies are of the lower of flat and heaped, and a positive binding is a gain.", "known_errors": "This method missed our own marks against measurements. In r²SCAN+rVV10, dimers' binding on metals had a median error of 47% (0.09 eV; always guessing the measured median gives 34%), too strong in 6 of 14, with the right sign in 10 of 11 changes over 0.1 eV. Lone atoms' binding, nearly all on metals, had a median error of 26% (0.53 eV; always guessing the measured median gives 15%), too strong in 21 of 26, with the right sign in 48 of 62 changes over 0.1 eV. Whether the flat cluster of six is the lower gave the observed wetting in 50 of 59 pairs, and wrongly said 'wets' in 9 and 'does not wet' in 0, while guessing that metals alone are wetted gets 50. No nitride, silica or passivated face was among these. A search of twice the effort from another seed, on 25 random pairs of this sort, ended over 0.1 eV lower for 8 of 129 structures and as much higher for 1 (by at most 1.2 eV, or 11% of that one's binding against free atoms). It found 6 forms that the first hadn't, and missed 3. With a denser mesh (and a metal one layer thicker) or a wider sheet, the binding per atom of 12 clusters of four against free atoms moved by at most 0.09 eV (2%). Heaped less flat moved by at most 0.11 eV (10% of its mean size), but for one case whose new search missed the lowest heap, by 2.0 eV.", "doubts": ["Some of these results are doubtful; see the notes after them."], "energies_eV": {"heaped less flat, for the whole cluster (positive if flat is lower)": {"r²SCAN+rVV10": 0.33, "RPBE": 0.13, "PBEsol": 0.14}, "binding per atom, against lone adatoms": {"r²SCAN+rVV10": 1.25, "RPBE": 1.29, "PBEsol": 1.42}, "binding of the last atom, against a lone adatom": {"r²SCAN+rVV10": 1.31, "RPBE": 1.26, "PBEsol": 1.3}, "energy per atom over the bulk metal": {"r²SCAN+rVV10": 0.92, "RPBE": 1.06, "PBEsol": 0.95}, "binding per atom, against free atoms": {"r²SCAN+rVV10": 3.96, "RPBE": 3.75, "PBEsol": 4.87}, "binding against two clusters, of 3 and 2 atoms": {"r²SCAN+rVV10": 2.3, "RPBE": 2.22, "PBEsol": 2.4}}, "agreement_on_the_sign": {"heaped less flat, for the whole cluster (positive if flat is lower)": "all 3 methods agree", "binding per atom, against lone adatoms": "all 3 methods agree"}, "structures_in_r²SCAN+rVV10": {"surface_cell_ang": [[10.77, 0.0], [0.0, 10.77]], "flat": {"shape": "planar", "raised_atoms": 0, "distances_between_neighbours_ang": [2.62, 2.62, 2.64, 2.7, 2.71, 3.2], "each_atom's_nearest_in_the_slab_ang": ["N 1.95", "N 2.05", "N 2.03", "N 1.94", "N 1.95"], "heights_over_the_clean_slab's_highest_atom_but_H_ang": [1.87, 2.03, 2.0, 1.89, 1.96], "largest_move_of_a_slab_atom_but_H_ang": 0.15, "bader_charge_e": 1.86, "atoms'_Hirshfeld_moments_muB": [0.7, 1.1, -0.8, 0.8, 1.3], "moment_of_the_cell_muB": 3.5, "work_function_eV": 3.25, "binding_within_the_cluster_lifted_off_and_frozen_eV": 7.17, "binding_of_that_frozen_cluster_to_the_slab_eV": 12.63, "distance_to_its_periodic_image_ang": 4.5, "atoms_from_its_middle_ang": ["Ti -1.26 -0.62 -0.08", "Ti 0.52 1.34 0.08", "Ti 1.19 -1.79 0.05", "Ti 2.94 0.16 -0.06", "Ti -3.39 0.91 0.01"], "nearest_slab_atoms_ang": ["N 2.97 0.18 -1.99", "N -1.23 -0.68 -2.03", "N -3.68 1.00 -1.92", "N 1.28 -2.33 -1.91", "N 0.45 1.85 -1.90", "Ti 0.87 -0.25 -2.07", "Ti -1.62 1.51 -2.02", "Ti -3.34 -1.17 -2.02", "Ti 5.03 0.62 -2.02", "Ti 3.42 -1.97 -2.01", "Ti 2.56 2.33 -2.00", "Ti -0.83 -2.83 -2.01", "Ti -4.12 3.15 -2.05"]}, "heaped": {"shape": "three-dimensional", "raised_atoms": 1, "distances_between_neighbours_ang": [2.41, 2.42, 2.42, 2.42, 3.06, 3.06, 3.06, 3.06], "each_atom's_nearest_in_the_slab_ang": ["Ti 2.96", "N 1.94", "N 1.94", "N 1.94", "N 1.94"], "heights_over_the_clean_slab's_highest_atom_but_H_ang": [2.98, 1.91, 1.91, 1.91, 1.91], "largest_move_of_a_slab_atom_but_H_ang": 0.17, "bader_charge_e": 1.49, "atoms'_Hirshfeld_moments_muB": [-0.8, 0.2, 0.2, 0.2, 0.2], "moment_of_the_cell_muB": 1.3, "work_function_eV": 3.36, "binding_within_the_cluster_lifted_off_and_frozen_eV": 8.74, "binding_of_that_frozen_cluster_to_the_slab_eV": 10.73, "distance_to_its_periodic_image_ang": 6.6, "atoms_from_its_middle_ang": ["Ti 0.00 0.00 0.86", "Ti -0.42 2.12 -0.21", "Ti 0.42 -2.12 -0.21", "Ti -2.12 -0.42 -0.21", "Ti 2.12 0.42 -0.21"], "nearest_slab_atoms_ang": ["N -0.42 2.09 -2.15", "N 0.42 -2.09 -2.15", "N 2.09 0.42 -2.15", "N -2.09 -0.42 -2.15", "Ti 0.00 0.00 -2.11", "Ti 0.85 -4.20 -2.23", "Ti -4.20 -0.85 -2.23", "Ti 4.21 0.85 -2.23", "Ti -0.85 4.21 -2.24", "Ti -1.73 -2.59 -2.20", "Ti 2.59 -1.73 -2.20", "Ti -2.59 1.73 -2.20", "Ti 1.73 2.59 -2.20"]}}, "lone_adatom": {"binding_against_the_free_atom_eV": {"r²SCAN+rVV10": 2.71, "RPBE": 2.46, "PBEsol": 3.44}, "in_r²SCAN+rVV10": {"each_atom's_nearest_in_the_slab_ang": ["N 1.90"], "heights_over_the_clean_slab's_highest_atom_but_H_ang": [1.88], "largest_move_of_a_slab_atom_but_H_ang": 0.11, "bader_charge_e": 0.38, "atoms'_Hirshfeld_moments_muB": [1.3], "moment_of_the_cell_muB": 1.8, "work_function_eV": 2.78}}, "free_atom's_unpaired_electrons": {"r²SCAN+rVV10": 4.0, "RPBE": 3.7, "PBEsol": 4.0}, "bulk_metal_cohesive_energy_eV": {"r²SCAN+rVV10": 4.88, "RPBE": 4.81, "PBEsol": 5.82}, "clean_slab_in_r²SCAN+rVV10": {"work_function_eV": 2.77}, "other_runs": "Those of the lone adatom, the clean slab and the other references are in this pair's record of two atoms, and each smaller cluster's in its own.", "notes_on_the_results": {"doubts": ["The program questioned the state or energy of the heaped cluster of 4 in RPBE (reoriented_spins)."]}, "run_times": ["relaxations with a learned potential, and not DFT, 5 runs (109 atoms): 1 to 17 s each on one shared H100.", "search for a cluster's structures on the learned potential PET-MAD-S v1.6.0 (109 atoms): 290 s on 8 vCPUs (AMD EPYC).", "search for a cluster's structures on the learned potential PET-OMat-S v1.0.0 (109 atoms): 417 s on 8 vCPUs (AMD EPYC).", "r²SCAN+rVV10 points of a first look at a cluster, in the DFT code, 7 runs (109 atoms): 133 to 768 s each on 16 vCPUs (AMD EPYC, Intel Xeon).", "r²SCAN+rVV10 points of a first look at a cluster (first steps chosen on PET-OMat-S v1.0.0, corrected to them), in the DFT code, 7 runs (109 atoms): 141 to 728 s each on 16 vCPUs (AMD EPYC, Intel Xeon).", "r²SCAN+rVV10 points of a first look at a cluster (first steps chosen on PET-MAD-S v1.6.0, corrected to them), in the DFT code, 4 runs (109 atoms): 258 to 485 s each on 16 vCPUs (AMD EPYC, Intel Xeon).", "r²SCAN+rVV10 points that relax a cluster (first steps chosen on PET-OMat-S v1.0.0, corrected to them), in the DFT code (109 atoms): 900 s on 16 vCPUs (AMD EPYC).", "r²SCAN+rVV10 points that relax a cluster, with the search for lower states (first steps chosen on PET-MAD-S v1.6.0, corrected to them), in the DFT code, 2 runs (109 atoms): 1,671 to 4,205 s each on 32 vCPUs (Intel Xeon).", "r²SCAN+rVV10 points that relax a cluster, with the search for lower states, in the DFT code (109 atoms): 1,954 s on 32 vCPUs (Intel Xeon).", "RPBE points that relax a cluster, with the search for lower states (first steps chosen on PET-MAD-S v1.6.0, corrected to them), in the DFT code, 2 runs (109 atoms): 546 to 1,363 s each on 32 vCPUs (AMD EPYC, Intel Xeon).", "PBEsol points that relax a cluster, with the search for lower states (first steps chosen on PET-MAD-S v1.6.0, corrected to them), in the DFT code, 2 runs (109 atoms): 1,410 to 3,867 s each on 32 vCPUs (Intel Xeon).", "r²SCAN+rVV10 single points of a cluster lifted off its slab, with the search for lower states, in the DFT code, 2 runs (5 atoms): 383 to 968 s each on 8 vCPUs (AMD EPYC)."]}